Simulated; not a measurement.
{"material": "amorphous Sb₁₉Ge₁₇Ga₁₄S₅₀", "family": "chalcogenide glasses", "design": {"Ge": 17, "As": 0, "Sb": 19, "Si": 0, "Ga": 14, "chalcogens": {"S": 100}}, "nominal_atomic_percent": {"Sb": 19, "Ge": 17, "Ga": 14, "S": 50.0}, "method": "One small cell of this glass, which a learned potential quenched from the melt. r²SCAN-D3 in the DFT code relaxed the atoms without spin, in a cell whose volume the potential had set, and HSE06 was run on the result. A gap lies between a cell's highest filled and lowest empty levels at Γ. The gap without tail states leaves about four orbitals per hundred atoms out of each band. The formation energy is from the elements' crystals, with no correction. The quench is many orders of magnitude faster than any real melt's, and the glass has no hydrogen or pores, so a deposited film may be denser or lighter. This composition may crystallise or unmix when it is really melted. In tests r²SCAN-D3 lowered the potential's resting cells by 20 to 75 meV/atom, so the potential's structures are approximate.", "check_against_measurements": "None of these values has been checked against measurements.", "atoms_in_the_cell": {"Ga": 11, "Ge": 14, "S": 40, "Sb": 15}, "shows_crystalline_order": false, "formation_energy_ev_per_atom": -0.329, "r2scan_gap_ev": 1.049, "r2scan_gap_without_tail_states_ev": 1.681, "hse06_gap_ev": 1.407, "hse06_gap_without_tail_states_ev": 2.091, "relaxation": {"converged": true, "steps": 18, "energy_change_ev": -2.902, "largest_force_left_ev_per_angstrom": 0.054}, "structure_from_the_learned_potential": {"cubic_cell_side_angstrom": 12.678, "positions_angstrom": {"Ga": [[3.774, 3.849, 1.994], [6.113, 5.634, 7.987], [8.848, 11.645, 9.27], [12.136, 3.848, 10.991], [0.33, 8.503, 7.227], [12.432, 8.367, 3.617], [9.518, 9.319, 5.856], [5.447, 4.326, 11.48], [5.131, 6.212, 4.157], [5.654, 1.25, 1.047], [8.733, 1.825, 3.223]], "Ge": [[7.119, 7.908, 10.514], [10.821, 5.399, 0.742], [6.673, 9.498, 3.734], [5.737, 12.467, 10.063], [2.305, 2.229, 11.995], [6.04, 10.066, 7.786], [0.815, 8.958, 10.674], [3.077, 4.633, 5.974], [0.69, 4.692, 7.227], [12.04, 2.457, 2.725], [6.345, 3.179, 5.552], [9.996, 5.83, 4.175], [4.664, 7.775, 10.401], [11.482, 12.181, 4.511]], "S": [[10.736, 7.969, 7.332], [4.219, 2.664, 6.095], [11.658, 6.012, 11.422], [1.23, 7.469, 9.015], [4.485, 5.415, 9.661], [5.976, 11.692, 0.788], [1.545, 0.141, 12.278], [7.144, 10.281, 10.076], [7.776, 1.023, 9.327], [4.341, 1.82, 2.744], [10.7, 11.58, 10.514], [5.278, 12.3, 7.817], [4.977, 5.348, 0.737], [1.49, 3.246, 10.191], [4.067, 9.089, 8.669], [7.301, 3.789, 7.458], [7.668, 2.295, 1.288], [1.788, 3.647, 0.929], [0.106, 10.761, 7.27], [4.621, 2.126, 11.658], [10.612, 3.006, 9.444], [5.474, 11.093, 4.763], [7.694, 8.181, 5.232], [10.178, 3.466, 3.915], [0.773, 9.519, 1.864], [11.258, 3.132, 0.427], [4.598, 6.444, 6.405], [1.146, 7.694, 5.279], [7.823, 4.416, 11.17], [7.717, 7.151, 8.493], [8.952, 11.316, 6.972], [10.725, 9.956, 3.994], [10.426, 8.853, 0.247], [11.903, 6.174, 2.769], [6.765, 4.69, 3.954], [3.04, 5.264, 3.696], [10.611, 0.482, 2.589], [0.306, 2.498, 6.64], [7.259, 1.241, 4.853], [5.196, 8.034, 2.823]], "Sb": [[2.331, 11.692, 6.818], [2.59, 11.213, 2.517], [10.791, 9.083, 10.49], [2.533, 11.137, 10.584], [9.007, 2.062, 11.274], [3.898, 9.412, 12.477], [8.104, 5.367, 0.892], [3.372, 9.742, 4.887], [8.018, 10.959, 1.91], [10.002, 0.839, 6.37], [1.394, 0.355, 4.432], [10.726, 5.488, 6.848], [8.069, 8.287, 0.44], [12.044, 1.032, 8.454], [1.666, 7.702, 0.269]]}}, "structure_relaxed_by_dft": {"cubic_cell_side_angstrom": 12.678, "positions_angstrom": {"Ga": [[3.775, 3.811, 1.95], [5.783, 5.469, 7.998], [8.846, 11.612, 9.286], [12.244, 3.822, 11.154], [0.213, 8.594, 7.245], [12.501, 8.48, 3.476], [9.579, 9.411, 5.914], [5.591, 4.248, 11.554], [4.989, 6.202, 4.314], [5.788, 1.298, 1.077], [8.58, 2.02, 3.265]], "Ge": [[7.709, 7.586, 10.2], [10.686, 5.762, 0.584], [6.571, 9.629, 3.754], [5.631, 12.187, 9.999], [2.462, 2.035, 11.985], [6.106, 9.907, 7.709], [0.898, 9.032, 10.713], [2.67, 4.531, 5.711], [0.4, 4.59, 7.156], [12.013, 2.702, 2.787], [6.035, 3.054, 5.605], [9.957, 5.985, 3.786], [5.158, 7.72, 10.506], [11.666, 12.244, 4.541]], "S": [[10.652, 7.935, 7.294], [3.812, 2.598, 5.883], [11.684, 6.045, 11.297], [1.167, 7.553, 8.997], [4.462, 5.523, 9.932], [6.262, 11.842, 0.539], [1.88, 12.629, 12.398], [7.297, 10.092, 9.954], [7.701, 0.902, 9.513], [4.371, 1.783, 2.683], [10.694, 11.747, 10.521], [5.343, 12.18, 7.784], [5.015, 5.291, 0.756], [1.508, 3.064, 10.234], [4.214, 8.962, 8.859], [6.727, 3.474, 7.648], [7.671, 2.576, 1.286], [1.812, 3.436, 0.864], [0.08, 10.836, 7.319], [4.772, 2.054, 11.598], [10.76, 2.915, 9.586], [5.212, 11.158, 4.678], [7.81, 8.316, 5.061], [10.116, 3.643, 3.987], [0.858, 9.506, 1.717], [11.093, 3.437, 0.527], [4.151, 6.223, 6.475], [1.038, 7.826, 5.255], [7.802, 4.267, 10.955], [7.381, 7.051, 8.016], [8.937, 11.351, 6.96], [10.809, 10.049, 4.028], [10.502, 8.924, 0.259], [11.97, 6.323, 2.59], [6.625, 4.686, 4.196], [2.963, 5.347, 3.513], [10.586, 0.711, 2.748], [0.021, 2.37, 6.539], [7.236, 1.273, 4.912], [5.3, 7.962, 2.899]], "Sb": [[2.278, 11.854, 6.686], [2.98, 10.681, 2.796], [10.888, 9.245, 10.549], [2.871, 10.975, 10.585], [8.943, 2.107, 11.381], [4.128, 9.179, 12.528], [8.186, 6.057, 1.699], [3.356, 9.491, 5.352], [8.015, 11.051, 2.064], [10.267, 0.858, 6.501], [1.549, 0.243, 4.017], [10.463, 5.559, 6.378], [8.041, 8.674, 0.461], [12.168, 0.968, 8.654], [1.746, 7.646, 0.202]]}}, "run_times": ["a learned potential's quench at 0.5 K/ps in LAMMPS, 4 melts to a run, 4 runs (400 atoms): 8,213 to 8,351 s each on 4 vCPUs (AMD EPYC).", "a learned potential's quench of 6 small cells in LAMMPS (80 atoms): 334 s on 4 vCPUs (AMD EPYC).", "r²SCAN-D3 relaxation, 6 runs (78 to 80 atoms): 86 to 287 s each on 16 vCPUs (AMD EPYC, Intel Xeon).", "r²SCAN-D3 single point, 6 runs (78 to 80 atoms): 7 to 19 s each on 16 vCPUs (AMD EPYC, Intel Xeon).", "HSE06 single point, 6 runs (78 to 80 atoms): 17 to 60 s each on 16 vCPUs (AMD EPYC, Intel Xeon)."]}